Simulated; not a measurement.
{"formula": "Sr4GaTaO8", "space_group": "Cmmm", "property": "band gap", "method": {"name": "HSE06, without phonons or spin–orbit coupling, but for the values that name the coupling", "program": "dft"}, "notes": ["The change that spin–orbit coupling makes to the gap is from HSE06 made self-consistent with it.", "Coordinates of k are in the reciprocal axes of the conventional cell."], "values": {"band_gap_eV": 5.17, "gap_type": "indirect", "valence_top_at": "zone-boundary point k = (0, 1, 0.5)", "conduction_bottom_at": "zone-boundary point k = (0, 0, 0.5)", "least_direct_gap_eV": 5.43, "least_direct_gap_at": "zone-boundary point k = (0, 1, 0)", "band_gap_with_spin_orbit_eV": 5.15, "least_direct_gap_with_spin_orbit_eV": 5.38}, "structure": {"cell": {"a": 5.564, "b": 12.619, "c": 5.555}, "sites": [["Sr", "4i", 0, 0.3515, 0], ["Sr", "4j", 0, 0.1446, 0.5], ["Ga", "2a", 0, 0, 0], ["Ta", "2c", 0.5, 0, 0.5], ["O", "4i", 0, 0.1589, 0], ["O", "4j", 0, 0.34, 0.5], ["O", "8o", 0.2508, 0, 0.2518]], "relaxed_in": "r²SCAN", "starting_structure": "a guess, made by putting other elements into another crystal's structure, and relaxing or resizing it with learned potentials"}, "ground_state": {"method": "r²SCAN", "program": "dft", "energy_above_hull_meV_per_atom": 0, "band_gap_eV": 4.12, "band_gap_with_spin_orbit_eV": 4.1, "magnetic_order": "none"}, "notes_on_the_results": {"on_the_method": {"known_error": "In our tests on 35 oxides of early transition metals to which it gave over 4 eV, HSE06's gap was always wider than the measured one, mostly an edge of absorption, by 1.0 eV on average."}}, "run_times": {"this_property": ["HSE06 single point with band energies, 2 runs (14 atoms): 11 s (3×3×3 k-mesh, bands at 3 k-points) and 14 s (36 k-points, bands at 5 k-points) on 16 vCPUs (AMD EPYC).", "HSE06+SOC single point with band energies (14 atoms, 3×3×3 k-mesh, bands at 3 k-points): 1.7 min on 16 vCPUs (AMD EPYC).", "Together these used 34 vCPU-minutes."]}}